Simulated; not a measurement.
{"material": "Fddd Ag₂SO₄(111) on P2/c LuTaO₄(010)", "family": "junctions of semiconductors and insulators", "design": {"substrate": "LuTaO4", "film": "Ag2SO4", "fit": 1}, "method": "One abrupt interface between two stoichiometric slabs in vacuum, at 0 K, with the film strained to the substrate. Indices are on the axes of each space group's standard setting. Each crystal was relaxed beforehand in r²SCAN+rVV10 in VASP. The learned potential PET-MAD ranked its faces and endings, and with D3 chose the arrangement, and but for magnetic metals and some other magnets set the film's thinning and inner displacements and each slab's far face, which DFT holds as they are. r²SCAN+rVV10 in our DFT code (PAW, 480 eV, dipole correction) relaxed up to 6 Å on each side of the interface, and the same atoms of each slab alone, for up to three pairs of endings. The values are those of the pair with the highest work of separation less the cost of its two cuts, which is the potential's less what the bare slabs gain in DFT. Band edges are those of the unstrained bulk crystals in HSE06, plus any spin–orbit shift from r²SCAN in VASP, lined up by the atoms' potentials in each slab's middle, and followed to the interface along any field there.", "check_against_measurements": {"summary": "The valence offsets were compared with published measurements on 103 pairs, whatever face was measured, and the conduction offsets on 40, many of them derived from measured gaps. They were 0.91 and 0.93 eV off (root mean square). Half of the valence offsets were within 0.38 eV, but 19 missed by over 1 eV, and the worst by 3.9 eV. Sorted afterwards, those with a face that is said to be made neutral by a partly filled plane, or with a warning of a field, did no better than predicting no change, and those with a gap of over 6 eV were about 1.2 eV off. The work and the dipole are unchecked. About a fifth of the library was added after this comparison: most of its magnets, ordered alloys and semimetals, every crystal of over 24 atoms, and those with Pr, Nd or a noble gas.", "properties": {"valence offset": {"bar": "missed, with a mean error in a change of 0.92 eV, against a bar of 0.35 and 1.76 for predicting no change", "least_change_taken_as_resolved": "0.95 eV"}, "conduction offset": {"bar": "missed, with a mean error in a change of 0.70 eV, against a bar of 0.35 and 1.42 for predicting no change", "least_change_taken_as_resolved": "0.95 eV"}}}, "known_limit": "Where our DFT code holds a lanthanide's 4f shell in the core, it uses pslibrary's PAW files with an added f projector. That projector was set by agreement with VASP, so a repeat in VASP isn't wholly independent. Our DFT code often warns that a k-mesh, which is shifted off Γ, lacks the crystal's symmetry. For 107 bulk crystals with that warning, the HSE06 gaps were within 0.1 eV of VASP's. Its effect on the slabs is untested.", "warnings": ["The 4f electrons of Lu are held in the core, as for a trivalent atom, by pslibrary's PAW files with an added f projector that was set by agreement with VASP.", "Nothing tests how far the two crystals would react in time, or whether this interface could be grown. Other faces, endings or oxygen contents can give very different values."], "substrate": {"formula": "LuTaO4", "space_group": "P2/c", "lattice_lengths_A": [5.021, 5.373, 5.188], "face": "(010)", "cells_in_the_ending": 1, "outer_planes_before_relaxing": "O₂, Lu at 0.8 Å, Ta at 1.2 Å, O₂ at 1.9 Å", "on_the_relaxed_bare_face": "each element's outermost atom lies at a depth of 0.0 Å for O, 1.0 Å for Lu and 1.1 Å for Ta", "hse06_gap_eV": 5.71, "r2scan_rvv10_gap_without_spin_orbit_coupling_eV": 4.63, "spin_orbit_coupling_included": true, "bare_ionisation_energy_eV": 8.83, "bare_electron_affinity_eV": 3.13}, "film": {"formula": "Ag2SO4", "space_group": "Fddd", "lattice_lengths_A": [5.774, 10.155, 12.617], "face": "(111)", "cells_in_the_ending": 1, "outer_planes_before_relaxing": "Ag, O₂ at 0.8 Å, AgO₂ at 1.3 Å, S at 1.5 Å", "on_the_relaxed_bare_face": "each element's outermost atom lies at a depth of 0.0 Å for O, 0.0 Å for Ag and 0.9 Å for S", "note": "The lattice lengths are the unstrained crystal's, and the bare levels the strained film's.", "hse06_gap_eV": 3.16, "r2scan_rvv10_gap_without_spin_orbit_coupling_eV": 1.77, "spin_orbit_coupling_included": true, "bare_ionisation_energy_eV": 6.63, "bare_electron_affinity_eV": 3.47}, "fit": "2 cells of Ag₂SO₄(111) on 3 of LuTaO₄(010), with [10-1] along [101], in 77.7 Å² and 256 atoms; the film is strained by +2.0% and −3.9% in the plane and +1.9% along its normal", "values": {"valence_offset_eV": 1.84, "conduction_offset_eV": -0.71, "work_of_separation_J_per_m2": 0.61, "shortest_distance_across_A": 2.37, "interface_dipole_eV": -0.37, "alignment": "straddling (type I), with the lower conduction edge in Ag₂SO₄ and the higher valence edge in Ag₂SO₄"}, "standard_errors": {}, "definitions": {"valence_offset_eV": "The film's valence edge less the substrate's.", "conduction_offset_eV": "The film's conduction edge less the substrate's.", "work_of_separation_J_per_m2": "The energy to part the interface into two relaxed slabs, with the film still strained.", "shortest_distance_across_A": "The shortest distance between an atom of the substrate and one of the film.", "interface_dipole_eV": "How far joining raises the film's levels against the substrate's, from where a common vacuum level puts them."}, "search": ["the learned potential PET-MAD, with D3's dispersion, relaxed 32 placings, and has a work of separation of 0.62 J/m² for this one", "LuTaO₄ ends, before relaxing and in one cell of its face, in O₂, Lu at 0.8 Å, Ta at 1.2 Å, O₂ at 1.9 Å", "Ag₂SO₄ ends, before relaxing and in one cell of its face, in Ag, O₂ at 0.8 Å, AgO₂ at 1.3 Å, S at 1.5 Å"], "other_endings": [], "bonding": "shortest distance across 2.37 Å (O–Lu, the film's atom first); contacts within 1.17 times their covalent radii and 0.7 Å of both atoms' shortest: O–Lu 2.6 per nm² at 2.37–2.39 Å, Ag–O 5.1 per nm² at 2.40–2.46 Å, Ag–Ta 1.3 per nm² at 3.07 Å", "structure": {"cell_A": [[-4.493, 5.161, 0.0], [-10.57, -5.161, 0.0], [0.0, 0.0, 53.76]], "symbols": "O O Lu Ta O O O O Ta Lu O O O O Lu Ta O O O O Ta Lu O O O O Lu Ta O O O O Ta Lu O O O O Lu Ta O O O O Ta Lu O O O O Lu Ta O O O O Ta Lu O O O O Lu Ta O O O O Ta Lu O O O O Lu Ta O O O O Ta Lu O O O O Lu Ta O O O O Ta Lu O O O O Lu Ta O O O O Ta Lu O O O O Lu Ta O O O O Ta Lu O O O O Lu Ta O O O O Ta Lu O O O O Lu Ta O O O O Ta Lu O O Ag O O Ag O O S S O O Ag O O Ag Ag O O Ag O O S S O O Ag O O Ag Ag O O Ag O O S S O O Ag O O Ag Ag O O Ag O O S S O O Ag O O Ag Ag O O Ag O O S S O O Ag O O Ag Ag O O Ag O O S S O O Ag O O Ag Ag O O Ag O O S S O O Ag O O Ag Ag O O Ag O O S S O O Ag O O Ag", "substrate_atoms": 144, "positions_from_the_learned_potential_A": [[-8.39, 2.39, 6.9], [-6.41, 0.19, 6.9], [-5.16, -1.29, 7.86], [-7.4, 1.29, 7.99], [-3.71, 0.05, 8.75], [-6.07, 2.53, 8.75], [-6.36, -0.03, 9.56], [-8.44, 2.61, 9.56], [-7.14, 3.87, 10.25], [-4.89, 1.29, 10.61], [-5.97, 3.03, 11.44], [-3.81, -0.46, 11.43], [-8.59, 2.11, 12.32], [-6.21, 0.47, 12.32], [-5.15, -1.29, 13.13], [-7.4, 1.29, 13.51], [-3.69, -0.0, 14.22], [-6.09, 2.58, 14.22], [-6.35, 0.0, 14.94], [-8.45, 2.58, 14.94], [-2.64, -1.29, 15.65], [-4.89, 1.29, 16.03], [-5.94, 3.05, 16.84], [-3.83, -0.47, 16.84], [-8.59, 2.11, 17.7], [-6.21, 0.47, 17.7], [-5.15, -1.29, 18.51], [-7.4, 1.29, 18.89], [-3.69, -0.0, 19.6], [-6.09, 2.58, 19.6], [-6.35, 0.0, 20.31], [-8.45, 2.58, 20.31], [-2.64, -1.29, 21.02], [-4.89, 1.29, 21.4], [-5.94, 3.05, 22.21], [-3.83, -0.47, 22.21], [-8.56, 2.13, 23.1], [-6.21, 0.46, 23.12], [-5.15, -1.29, 23.93], [-7.39, 1.3, 24.28], [-3.67, 0.0, 25.01], [-6.14, 2.61, 24.98], [-6.27, -0.02, 25.84], [-8.56, 2.6, 25.79], [-2.7, -1.32, 26.49], [-4.86, 1.31, 26.91], [-6.39, 2.64, 27.62], [-3.66, -0.31, 27.69], [-3.37, 2.39, 6.9], [-1.39, 0.19, 6.9], [-4.63, 3.87, 7.86], [-2.38, 1.29, 7.99], [-13.75, 0.05, 8.75], [-11.62, -2.63, 8.75], [-1.33, -0.03, 9.56], [-3.42, 2.61, 9.56], [-12.68, -1.29, 10.25], [-10.44, -3.87, 10.61], [-11.52, -2.13, 11.44], [-13.85, -0.46, 11.43], [-3.57, 2.11, 12.32], [-1.19, 0.47, 12.32], [-4.62, 3.87, 13.13], [-2.38, 1.29, 13.51], [-13.73, -0.0, 14.22], [-11.64, -2.58, 14.22], [-1.33, 0.0, 14.94], [-3.43, 2.58, 14.94], [-12.68, -1.29, 15.65], [-10.44, -3.87, 16.03], [-11.49, -2.11, 16.84], [-13.87, -0.47, 16.84], [-3.57, 2.11, 17.7], [-1.19, 0.47, 17.7], [-4.62, 3.87, 18.51], [-2.38, 1.29, 18.89], [-13.73, -0.0, 19.6], [-11.64, -2.58, 19.6], [-1.33, 0.0, 20.31], [-3.43, 2.58, 20.31], [-12.68, -1.29, 21.02], [-10.44, -3.87, 21.4], [-11.49, -2.11, 22.21], [-13.87, -0.47, 22.21], [-3.56, 2.12, 23.14], [-1.22, 0.46, 23.14], [-4.64, 3.87, 23.93], [-2.39, 1.28, 24.31], [-13.7, 0.0, 24.97], [-11.68, -2.58, 24.96], [-1.3, -0.05, 25.85], [-3.47, 2.63, 25.87], [-12.64, -1.27, 26.47], [-10.41, -3.88, 26.7], [-11.63, -2.36, 27.58], [-13.46, -0.04, 27.59], [-8.92, -2.77, 6.9], [-11.43, 0.19, 6.9], [-10.18, -1.29, 7.86], [-7.93, -3.87, 7.99], [-8.73, 0.05, 8.75], [-6.6, -2.63, 8.75], [-11.38, -0.03, 9.56], [-8.97, -2.55, 9.56], [-7.66, -1.29, 10.25], [-9.91, 1.29, 10.61], [-6.5, -2.13, 11.44], [-8.83, -0.46, 11.43], [-9.12, -3.05, 12.32], [-11.23, 0.47, 12.32], [-10.17, -1.29, 13.13], [-7.93, -3.87, 13.51], [-8.71, -0.0, 14.22], [-6.62, -2.58, 14.22], [-11.37, 0.0, 14.94], [-8.97, -2.58, 14.94], [-7.66, -1.29, 15.65], [-9.91, 1.29, 16.03], [-6.47, -2.11, 16.84], [-8.85, -0.47, 16.84], [-9.12, -3.05, 17.7], [-11.23, 0.47, 17.7], [-10.17, -1.29, 18.51], [-7.93, -3.87, 18.89], [-8.71, -0.0, 19.6], [-6.62, -2.58, 19.6], [-11.37, 0.0, 20.31], [-8.97, -2.58, 20.31], [-7.66, -1.29, 21.02], [-9.91, 1.29, 21.4], [-6.47, -2.11, 22.21], [-8.85, -0.47, 22.21], [-9.09, -3.05, 23.08], [-11.24, 0.46, 23.09], [-10.16, -1.29, 23.91], [-7.92, -3.86, 24.26], [-8.65, -0.02, 24.92], [-6.64, -2.58, 24.97], [-11.28, -0.03, 25.76], [-9.05, -2.53, 25.72], [-7.67, -1.28, 26.44], [-9.97, 1.33, 26.89], [-6.9, -2.42, 27.66], [-8.6, -0.18, 27.57], [-9.92, -4.13, 46.81], [-1.65, 0.62, 46.62], [-6.92, 3.47, 46.86], [-3.31, 2.11, 45.99], [-10.48, -2.01, 45.9], [-4.75, 3.97, 45.88], [-1.68, -0.75, 46.01], [-11.08, -1.93, 44.55], [-12.51, -1.57, 44.63], [-2.3, -0.68, 44.65], [-13.93, 0.18, 44.15], [-5.04, 1.65, 43.74], [-11.0, -3.26, 43.85], [-2.81, 1.34, 43.15], [-5.5, 3.74, 42.71], [-13.4, 0.59, 41.85], [-3.3, 3.37, 41.67], [-10.39, -2.84, 41.42], [-1.65, 0.41, 41.29], [-11.66, -0.9, 41.13], [-13.13, -0.65, 41.08], [-2.1, 0.58, 39.88], [-3.57, 0.82, 39.83], [-13.58, -0.48, 39.68], [-4.84, 2.76, 39.55], [-11.93, -3.43, 39.3], [-1.82, -0.66, 39.11], [-9.69, -3.78, 38.4], [-12.65, -1.77, 37.81], [-4.66, 2.85, 37.1], [-10.41, -2.11, 36.91], [-1.64, -0.58, 36.67], [-13.25, 0.09, 36.53], [-2.92, 1.36, 36.38], [-4.38, 1.61, 36.33], [-13.71, 0.26, 35.13], [-10.68, -4.66, 35.07], [-4.84, 1.77, 34.92], [-11.95, -2.72, 34.79], [-3.19, -1.18, 34.55], [-13.43, -0.99, 34.37], [-5.43, 3.56, 33.51], [-3.61, 0.75, 33.0], [-11.53, -2.33, 32.37], [-1.36, 0.44, 32.39], [-13.14, -0.53, 32.1], [-4.2, 2.66, 31.51], [-9.84, -3.79, 31.51], [-11.31, -3.6, 31.62], [-4.87, 2.9, 30.2], [-6.35, 2.95, 30.42], [-11.94, -3.55, 30.29], [-3.1, -0.12, 30.04], [-4.43, 4.17, 29.61], [-4.53, 1.76, 29.28], [-12.66, -1.45, 29.55], [-4.63, -1.55, 46.81], [-6.94, -1.96, 46.62], [-12.2, 0.89, 46.86], [-8.6, -0.47, 45.99], [-5.2, 0.57, 45.9], [-10.03, 1.39, 45.88], [-6.96, -3.34, 46.01], [-5.79, 0.65, 44.55], [-7.23, 1.01, 44.63], [-7.59, -3.26, 44.65], [-8.65, 2.76, 44.15], [-10.33, -0.93, 43.74], [-5.71, -0.68, 43.85], [-8.09, -1.24, 43.15], [-10.79, 1.16, 42.71], [-8.11, 3.17, 41.85], [-8.58, 0.79, 41.67], [-5.1, -0.26, 41.42], [-6.93, -2.17, 41.29], [-6.38, 1.68, 41.13], [-7.84, 1.93, 41.08], [-7.39, -2.0, 39.88], [-8.85, -1.76, 39.83], [-8.29, 2.1, 39.68], [-10.12, 0.18, 39.55], [-6.64, -0.85, 39.3], [-7.1, -3.24, 39.11], [-4.4, -1.2, 38.4], [-7.37, 0.81, 37.81], [-9.94, 0.27, 37.1], [-5.13, 0.47, 36.91], [-6.93, -3.16, 36.67], [-7.97, 2.67, 36.53], [-8.2, -1.22, 36.38], [-9.67, -0.97, 36.33], [-8.42, 2.84, 35.13], [-5.39, -2.08, 35.07], [-10.12, -0.81, 34.92], [-6.67, -0.14, 34.79], [-8.47, -3.76, 34.55], [-8.15, 1.59, 34.36], [-10.8, 1.11, 33.56], [-9.05, -1.73, 32.96], [-6.0, 0.3, 32.44], [-6.8, -2.0, 32.34], [-7.64, 2.0, 32.11], [-9.52, 0.51, 31.62], [-4.6, -1.4, 31.47], [-6.0, -0.96, 31.63], [-10.26, 0.38, 30.33], [-11.7, 0.7, 30.54], [-6.62, -0.72, 30.31], [-8.3, -2.48, 29.81], [-9.74, 1.38, 29.35], [-10.15, -1.0, 29.83], [-7.38, 1.14, 29.2]], "relaxed_positions_A": [[-8.39, 2.39, 6.9], [-6.41, 0.19, 6.9], [-5.16, -1.29, 7.86], [-7.4, 1.29, 7.99], [-3.71, 0.05, 8.75], [-6.07, 2.53, 8.75], [-6.36, -0.03, 9.56], [-8.44, 2.61, 9.56], [-7.14, 3.87, 10.25], [-4.89, 1.29, 10.61], [-5.97, 3.03, 11.44], [-3.81, -0.46, 11.43], [-8.59, 2.11, 12.32], [-6.21, 0.47, 12.32], [-5.15, -1.29, 13.13], [-7.4, 1.29, 13.51], [-3.69, -0.0, 14.22], [-6.09, 2.58, 14.22], [-6.35, 0.0, 14.94], [-8.45, 2.58, 14.94], [-2.64, -1.29, 15.65], [-4.89, 1.29, 16.03], [-5.94, 3.05, 16.84], [-3.83, -0.47, 16.84], [-8.59, 2.11, 17.7], [-6.21, 0.47, 17.7], [-5.15, -1.29, 18.51], [-7.4, 1.29, 18.89], [-3.69, -0.0, 19.6], [-6.09, 2.58, 19.6], [-6.35, 0.0, 20.31], [-8.45, 2.58, 20.31], [-2.64, -1.29, 21.02], [-4.89, 1.29, 21.4], [-5.94, 3.05, 22.21], [-3.83, -0.47, 22.21], [-8.58, 2.13, 23.08], [-6.2, 0.47, 23.09], [-5.15, -1.29, 23.91], [-7.39, 1.3, 24.25], [-3.68, -0.0, 24.97], [-6.14, 2.63, 24.93], [-6.26, -0.0, 25.8], [-8.57, 2.61, 25.75], [-2.7, -1.31, 26.45], [-4.86, 1.31, 26.87], [-6.39, 2.63, 27.55], [-3.66, -0.29, 27.65], [-3.37, 2.39, 6.9], [-1.39, 0.19, 6.9], [-4.63, 3.87, 7.86], [-2.38, 1.29, 7.99], [-13.75, 0.05, 8.75], [-11.62, -2.63, 8.75], [-1.33, -0.03, 9.56], [-3.42, 2.61, 9.56], [-12.68, -1.29, 10.25], [-10.44, -3.87, 10.61], [-11.52, -2.13, 11.44], [-13.85, -0.46, 11.43], [-3.57, 2.11, 12.32], [-1.19, 0.47, 12.32], [-4.62, 3.87, 13.13], [-2.38, 1.29, 13.51], [-13.73, -0.0, 14.22], [-11.64, -2.58, 14.22], [-1.33, 0.0, 14.94], [-3.43, 2.58, 14.94], [-12.68, -1.29, 15.65], [-10.44, -3.87, 16.03], [-11.49, -2.11, 16.84], [-13.87, -0.47, 16.84], [-3.57, 2.11, 17.7], [-1.19, 0.47, 17.7], [-4.62, 3.87, 18.51], [-2.38, 1.29, 18.89], [-13.73, -0.0, 19.6], [-11.64, -2.58, 19.6], [-1.33, 0.0, 20.31], [-3.43, 2.58, 20.31], [-12.68, -1.29, 21.02], [-10.44, -3.87, 21.4], [-11.49, -2.11, 22.21], [-13.87, -0.47, 22.21], [-3.58, 2.12, 23.11], [-1.21, 0.46, 23.11], [-4.64, 3.87, 23.91], [-2.39, 1.29, 24.28], [-13.7, 0.0, 24.92], [-11.68, -2.56, 24.92], [-1.3, -0.03, 25.81], [-3.48, 2.63, 25.84], [-12.64, -1.26, 26.44], [-10.4, -3.87, 26.63], [-11.62, -2.36, 27.52], [-13.49, -0.02, 27.53], [-8.92, -2.77, 6.9], [-11.43, 0.19, 6.9], [-10.18, -1.29, 7.86], [-7.93, -3.87, 7.99], [-8.73, 0.05, 8.75], [-6.6, -2.63, 8.75], [-11.38, -0.03, 9.56], [-8.97, -2.55, 9.56], [-7.66, -1.29, 10.25], [-9.91, 1.29, 10.61], [-6.5, -2.13, 11.44], [-8.83, -0.46, 11.43], [-9.12, -3.05, 12.32], [-11.23, 0.47, 12.32], [-10.17, -1.29, 13.13], [-7.93, -3.87, 13.51], [-8.71, -0.0, 14.22], [-6.62, -2.58, 14.22], [-11.37, 0.0, 14.94], [-8.97, -2.58, 14.94], [-7.66, -1.29, 15.65], [-9.91, 1.29, 16.03], [-6.47, -2.11, 16.84], [-8.85, -0.47, 16.84], [-9.12, -3.05, 17.7], [-11.23, 0.47, 17.7], [-10.17, -1.29, 18.51], [-7.93, -3.87, 18.89], [-8.71, -0.0, 19.6], [-6.62, -2.58, 19.6], [-11.37, 0.0, 20.31], [-8.97, -2.58, 20.31], [-7.66, -1.29, 21.02], [-9.91, 1.29, 21.4], [-6.47, -2.11, 22.21], [-8.85, -0.47, 22.21], [-9.1, -3.05, 23.06], [-11.23, 0.46, 23.07], [-10.16, -1.29, 23.89], [-7.91, -3.86, 24.23], [-8.64, -0.03, 24.88], [-6.64, -2.56, 24.93], [-11.27, -0.01, 25.73], [-9.05, -2.52, 25.67], [-7.67, -1.26, 26.4], [-9.97, 1.34, 26.85], [-6.9, -2.43, 27.6], [-8.58, -0.15, 27.52], [-9.98, -4.17, 46.71], [-1.72, 0.57, 46.52], [-6.98, 3.43, 46.76], [-3.38, 2.06, 45.89], [-10.55, -2.05, 45.8], [-4.81, 3.93, 45.78], [-1.74, -0.8, 45.91], [-11.14, -1.98, 44.45], [-12.58, -1.61, 44.53], [-2.37, -0.72, 44.55], [-14.0, 0.13, 44.05], [-5.11, 1.61, 43.64], [-11.06, -3.3, 43.75], [-2.87, 1.3, 43.05], [-5.57, 3.7, 42.61], [-13.47, 0.54, 41.75], [-3.36, 3.33, 41.57], [-10.45, -2.88, 41.32], [-1.72, 0.37, 41.18], [-11.73, -0.94, 41.03], [-13.19, -0.69, 40.98], [-2.17, 0.54, 39.78], [-3.63, 0.78, 39.72], [-13.64, -0.53, 39.58], [-4.9, 2.72, 39.45], [-12.0, -3.48, 39.2], [-1.88, -0.7, 39.01], [-9.75, -3.82, 38.3], [-12.72, -1.82, 37.71], [-4.72, 2.8, 37.0], [-10.48, -2.16, 36.81], [-1.71, -0.62, 36.57], [-13.32, 0.05, 36.43], [-2.99, 1.32, 36.28], [-4.45, 1.57, 36.23], [-13.77, 0.22, 35.03], [-10.74, -4.7, 34.97], [-4.9, 1.73, 34.82], [-12.02, -2.77, 34.69], [-3.25, -1.22, 34.45], [-13.5, -1.04, 34.27], [-5.47, 3.55, 33.45], [-3.63, 0.73, 32.97], [-11.59, -2.34, 32.28], [-1.37, 0.41, 32.31], [-13.18, -0.54, 32.02], [-4.21, 2.59, 31.44], [-9.85, -3.78, 31.46], [-11.33, -3.62, 31.55], [-4.87, 2.87, 30.14], [-6.34, 2.93, 30.33], [-11.94, -3.59, 30.2], [-3.11, -0.12, 30.03], [-4.41, 4.15, 29.6], [-4.52, 1.75, 29.18], [-12.66, -1.5, 29.5], [-4.7, -1.59, 46.71], [-7.01, -2.01, 46.52], [-12.27, 0.85, 46.76], [-8.66, -0.52, 45.89], [-5.26, 0.53, 45.8], [-10.1, 1.35, 45.78], [-7.03, -3.38, 45.91], [-5.86, 0.6, 44.45], [-7.29, 0.97, 44.53], [-7.65, -3.3, 44.55], [-8.71, 2.71, 44.05], [-10.4, -0.97, 43.64], [-5.78, -0.72, 43.75], [-8.16, -1.28, 43.05], [-10.86, 1.12, 42.61], [-8.18, 3.12, 41.75], [-8.65, 0.75, 41.57], [-5.17, -0.3, 41.32], [-7.0, -2.21, 41.18], [-6.44, 1.64, 41.03], [-7.91, 1.89, 40.98], [-7.45, -2.04, 39.78], [-8.92, -1.8, 39.72], [-8.36, 2.05, 39.58], [-10.19, 0.14, 39.45], [-6.71, -0.9, 39.2], [-7.17, -3.28, 39.01], [-4.47, -1.24, 38.3], [-7.43, 0.76, 37.71], [-10.01, 0.22, 37.0], [-5.19, 0.42, 36.81], [-7.0, -3.2, 36.57], [-8.04, 2.63, 36.43], [-8.27, -1.27, 36.28], [-9.73, -1.01, 36.23], [-8.49, 2.8, 35.03], [-5.46, -2.12, 34.97], [-10.19, -0.85, 34.82], [-6.73, -0.18, 34.69], [-8.54, -3.8, 34.45], [-8.22, 1.55, 34.26], [-10.85, 1.07, 33.49], [-9.06, -1.73, 32.9], [-6.02, 0.25, 32.35], [-6.82, -2.05, 32.23], [-7.64, 1.97, 32.03], [-9.55, 0.51, 31.51], [-4.62, -1.44, 31.37], [-6.02, -1.0, 31.53], [-10.29, 0.36, 30.23], [-11.74, 0.65, 30.44], [-6.63, -0.75, 30.21], [-8.31, -2.5, 29.77], [-9.79, 1.36, 29.23], [-10.15, -1.02, 29.73], [-7.41, 1.15, 29.17]], "largest_force_eV_per_A": 0.077}, "run_times": ["structure search with the learned potential PET-MAD and D3 (256 atoms): 590 s on 16 vCPUs (Intel Xeon).", "r²SCAN+rVV10 potentials and edges of a bulk crystal in our DFT code (12 atoms): 5 s on 16 vCPUs (AMD EPYC).", "HSE06 band edges of a bulk crystal in our DFT code (12 atoms): 39 s on 16 vCPUs (AMD EPYC).", "r²SCAN+rVV10 potentials and edges of a bulk crystal in our DFT code (14 atoms): 7 s on 16 vCPUs (AMD EPYC).", "HSE06 band edges of a bulk crystal in our DFT code (14 atoms): 24 s on 16 vCPUs (AMD EPYC).", "r²SCAN+rVV10 relaxation of a slab in our DFT code, 4 runs (144 to 256 atoms): 1,786 to 8,872 s each on 16 vCPUs (AMD EPYC, Intel Xeon).", "r²SCAN+rVV10 single point of a slab in our DFT code, 2 runs (144 to 256 atoms): 600 to 1,852 s each on 16 vCPUs (AMD EPYC, Intel Xeon).", "r²SCAN+rVV10 relaxation of a slab in our DFT code (112 atoms): 150 s on 16 vCPUs (Intel Xeon).", "r²SCAN+rVV10 single point of a slab in our DFT code (112 atoms): 90 s on 16 vCPUs (Intel Xeon)."]}